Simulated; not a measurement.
{"material": "Pm-3m LaPd₃(100) on P4₃2₁2 Y₂Ge₂O₇(001)", "family": "metals on semiconductors and insulators", "design": {"substrate": "Y2Ge2O7", "film": "LaPd3", "fit": 1}, "method": "One abrupt interface between two stoichiometric slabs in vacuum, at 0 K, with the film strained to the substrate. Indices are on the axes of each space group's standard setting. Each crystal was relaxed beforehand in r²SCAN+rVV10 in VASP. The learned potential PET-MAD ranked its faces and endings, and with D3 chose the arrangement, and but for magnetic metals and some other magnets set the film's thinning and inner displacements and each slab's far face, which DFT holds as they are. r²SCAN+rVV10 in our DFT code (PAW, 480 eV, dipole correction) relaxed up to 6 Å on each side of the interface, and the same atoms of each slab alone, for up to three pairs of endings. The values are those of the pair with the highest work of separation less the cost of its two cuts, which is the potential's less what the bare slabs gain in DFT. That pair's bare substrate is then looked up in a table, made once beforehand, of the slabs that this library's calculations relaxed for the same cut of that face. The lowest in the same cell and on the same k-mesh is taken, unless one on another mesh, or in a smaller cell that tiles this one, is clearly lower. Any with more paired anions is passed over. The table's slab is run as it stands, in this cell and on this k-mesh, and here it's 0.35 J/m² lower than the search's own. So the work of separation, the substrate's bare levels and the dipole are that slab's. The bare film is the search's own, and may not be its lowest. The field that carries the joined cell's band edges to the interface is still fitted with the search's own slab. Band edges are those of the unstrained bulk crystals in HSE06, plus any spin–orbit shift, lined up by the atoms' potentials in each slab's middle, and followed to the interface along any field there. The spin–orbit shifts of Y₂Ge₂O₇ are from r²SCAN in VASP.", "check_against_measurements": {"summary": "The barriers were compared with published measurements on 249 pairs, whatever face was measured and with a pair's two barriers related by its measured gap, and were 0.45 eV off for electrons and 0.53 for holes (root mean square), with the largest misses on wide gaps. Their differences between two substrates under one metal beat predicting none, though for electrons only narrowly without the gaps of over 5 eV, but those between two metals on one substrate didn't: they were 0.44 eV off against 0.38, though 70% of those measured at 0.2 eV or more had the right sign. The works were compared with those of 62 pairs, mostly from liquid drops on ceramics or glass and then raised by 28% (the median by which the solid metals' calculated surface energies exceed their liquids' measured surface tensions), and were 0.76 J/m² too high on average, most of all on nitrides, SiC and diamond, and their differences were worse than predicting none (1.04 against 0.54 J/m²). The dipole is unchecked. Where two metals' barriers were calculated to differ by 0.65 eV or more, the measured difference was typically a third of that, so a ranking of metals is the calculation's, and may not hold in real contacts. The 25 electron barriers that were calculated at 0.6 eV or less, with 1.5 eV or more for holes, were 0.5 eV too low on average. About a fifth of the library was added after this comparison: most of its magnets, ordered alloys and semimetals, every crystal of over 24 atoms, and those with Pr, Nd or a noble gas. Eleven electron barriers with those metals, seven of them Cr's, were then 0.77 eV off, or 0.43 without Cr on BN, which was 2.2 eV too low. Three more were stopped unfinished.", "properties": {"electron barrier": {"bar": "missed, with an error in a change of substrate of 0.63 eV, against a bar of 0.40 and 1.31 for predicting no change", "least_change_taken_as_resolved": "0.65 eV"}, "hole barrier": {"bar": "missed, with an error in a change of substrate of 0.80 eV, against a bar of 0.40 and 1.71 for predicting no change", "least_change_taken_as_resolved": "0.8 eV"}}, "failed": {"a barrier's change between two metals on one substrate": "an error of 0.44 eV, against a bar of 0.40 and 0.38 for predicting no change", "work of separation": "an error in a change of 1.04 J/m², against a bar of 0.45 and 0.54 for predicting no change"}}, "known_limit": "Against measurements of liquid metals on crystals with a gap, this method's works of separation did worse than predicting no change. They are those of ideal, clean faces, and can be many times the measured ones, above all on diamond, SiC and nitrides.", "warnings": ["Only those faces of Y₂Ge₂O₇ that have small cells were tried, so it may have one of lower energy.", "Nothing tests how far the two crystals would react in time, or whether this interface could be grown. Other faces, endings or oxygen contents can give very different values."], "caution": "Some of these results are doubtful; see the notes after them.", "substrate": {"formula": "Y2Ge2O7", "space_group": "P4_32_12", "lattice_lengths_A": [6.799, 6.799, 12.379], "face": "(001)", "cells_in_the_ending": 1, "outer_planes_before_relaxing": "O, O at 0.3 Å, YGeO at 0.9 Å, O at 2.5 Å (the cut goes through a plane of Y₂Ge₂O₂, and leaves it partly filled, with YGeO)", "on_the_relaxed_bare_face": "each element's outermost atom lies at a depth of 0.0 Å for O, 0.9 Å for Ge and 1.0 Å for Y", "hse06_gap_eV": 5.83, "r2scan_rvv10_gap_without_spin_orbit_coupling_eV": 4.65, "spin_orbit_coupling_included": true, "bare_ionisation_energy_eV": 8.81, "bare_electron_affinity_eV": 2.98}, "film": {"formula": "LaPd3", "space_group": "Pm-3m", "lattice_lengths_A": [4.184, 4.184, 4.184], "face": "(100)", "cells_in_the_ending": 1, "outer_planes_before_relaxing": "LaPd, Pd₂ at 2.1 Å", "on_the_relaxed_bare_face": "each element's outermost atom lies at a depth of 0.0 Å for La and 0.4 Å for Pd", "note": "The lattice lengths are the unstrained crystal's, and the bare levels the strained film's.", "bare_work_function_eV": 3.11}, "fit": "5 cells of LaPd₃(100) on 2 of Y₂Ge₂O₇(001), with [02-1] along [110], in 92.5 Å² and 192 atoms; the film is strained by +2.8% and +2.8% in the plane and −2.7% along its normal", "values": {"electron_barrier_eV": null, "hole_barrier_eV": null, "work_of_separation_J_per_m2": null, "shortest_distance_across_A": 2.21, "interface_dipole_eV": null}, "standard_errors": {}, "definitions": {"electron_barrier_eV": "The substrate's conduction edge less the Fermi level.", "hole_barrier_eV": "The Fermi level less the substrate's valence edge.", "work_of_separation_J_per_m2": "The energy to part the interface into two relaxed slabs, with the film still strained.", "shortest_distance_across_A": "The shortest distance between an atom of the substrate and one of the film.", "interface_dipole_eV": "How far joining raises the film's levels against the substrate's, from where a common vacuum level puts them."}, "search": ["Y₂Ge₂O₇ ends, before relaxing and in one cell of its face, in O, O at 0.3 Å, YGeO at 0.9 Å, O at 2.5 Å (the cut goes through a plane of Y₂Ge₂O₂, and leaves it partly filled, with YGeO)", "LaPd₃ ends, before relaxing and in one cell of its face, in LaPd, Pd₂ at 2.1 Å"], "other_endings": null, "bonding": "shortest distance across 2.21 Å (La–O, the film's atom first); contacts within 1.17 times their covalent radii and 0.7 Å of both atoms' shortest: La–O 8.7 per nm² at 2.21–2.77 Å, Pd–O 1.1 per nm² at 2.38 Å, Pd–Ge 1.1 per nm² at 2.40 Å, Pd–Y 2.2 per nm² at 2.82–2.98 Å", "structure": {"cell_A": [[6.799, 6.799, 0.0], [-6.799, 6.799, 0.0], [0.0, 0.0, 44.8]], "symbols": "O O Y Ge O O O O Y Ge O O Ge Y O O O O O Y Ge O O Ge Y O O O O O Y Ge O O Ge Y O O O O O Y Ge O O Ge Y O O O O O Y Ge O O Ge Y O O O O Ge Y O O O O Y Ge O O O O Y Ge O O Ge Y O O O O O Y Ge O O Ge Y O O O O O Y Ge O O Ge Y O O O O O Y Ge O O Ge Y O O O O O Y Ge O O Ge Y O O O O Ge Y O O Pd Pd La Pd Pd Pd La Pd Pd Pd La Pd Pd Pd La Pd Pd Pd La Pd Pd Pd La Pd Pd Pd La Pd Pd Pd La Pd Pd Pd La Pd Pd Pd La Pd Pd Pd La Pd Pd Pd La Pd Pd Pd La Pd Pd Pd La Pd Pd Pd La Pd", "substrate_atoms": 132, "positions_from_the_learned_potential_A": [[-3.28, 8.4, 7.1], [-1.87, 11.13, 6.66], [4.16, 6.21, 7.36], [-2.84, 10.02, 7.63], [2.84, 4.62, 8.15], [-1.92, 9.47, 9.11], [4.72, 6.17, 9.44], [0.41, 4.55, 10.13], [2.5, 5.67, 10.33], [-0.66, 12.69, 10.44], [-6.23, 7.13, 10.22], [2.88, 3.58, 10.82], [-2.7, 9.15, 10.66], [0.83, 2.49, 10.71], [-3.84, 7.85, 11.11], [-1.23, 9.06, 11.59], [5.39, 5.6, 12.02], [2.38, 5.55, 12.61], [1.1, 2.97, 12.94], [-4.4, 7.64, 13.48], [2.36, 4.08, 13.54], [-3.19, 9.67, 13.59], [0.21, 0.53, 13.62], [5.76, 6.12, 13.68], [-1.0, 9.35, 13.74], [-2.3, 7.23, 14.27], [-0.97, 11.45, 14.6], [2.06, 4.74, 15.16], [-4.65, 7.77, 15.71], [-0.43, 9.1, 16.04], [-2.55, 7.8, 16.57], [0.68, 1.04, 16.63], [6.27, 6.59, 16.69], [-2.87, 9.99, 16.72], [2.72, 4.44, 16.77], [-0.85, 11.2, 16.83], [3.83, 5.7, 17.37], [1.25, 4.37, 17.7], [1.34, 1.34, 18.25], [-2.43, 8.05, 18.8], [-1.1, 10.63, 19.13], [4.4, 5.95, 19.67], [-2.36, 9.52, 19.73], [3.19, 3.93, 19.78], [-0.21, 13.07, 19.81], [-5.76, 7.48, 19.87], [1.0, 4.24, 19.93], [2.28, 6.38, 20.57], [0.99, 2.12, 20.85], [-2.0, 9.03, 21.41], [4.63, 5.87, 21.96], [0.45, 4.49, 22.25], [2.61, 5.8, 22.98], [-0.74, 12.44, 22.93], [-6.4, 6.96, 23.13], [2.88, 3.61, 23.17], [-2.72, 9.13, 23.02], [0.94, 2.3, 22.99], [-3.93, 7.89, 23.36], [-1.34, 8.83, 24.03], [-1.35, 11.65, 24.36], [5.15, 7.09, 25.99], [4.56, 5.34, 25.9], [-0.64, 7.21, 25.48], [-2.3, 6.78, 26.81], [1.03, 8.76, 25.52], [3.52, 8.4, 7.1], [-1.87, 4.33, 6.66], [-2.64, 6.21, 7.36], [-2.84, 3.22, 7.63], [-3.96, 4.62, 8.15], [-1.92, 2.67, 9.11], [-2.08, 6.17, 9.44], [0.41, 11.35, 10.13], [-4.3, 5.67, 10.33], [-0.66, 5.89, 10.44], [0.57, 7.13, 10.22], [2.88, 10.38, 10.82], [4.1, 9.15, 10.66], [0.83, 9.29, 10.71], [2.96, 7.85, 11.11], [-1.23, 2.26, 11.59], [-1.41, 5.6, 12.02], [-4.41, 5.55, 12.61], [1.1, 9.77, 12.94], [2.4, 7.64, 13.48], [2.36, 10.88, 13.54], [3.61, 9.67, 13.59], [0.21, 7.33, 13.62], [-1.04, 6.12, 13.68], [-1.0, 2.55, 13.74], [4.5, 7.23, 14.27], [-0.97, 4.65, 14.6], [-4.74, 4.74, 15.16], [2.15, 7.77, 15.71], [-0.43, 2.3, 16.04], [4.24, 7.8, 16.57], [0.68, 7.84, 16.63], [-0.53, 6.59, 16.69], [-2.87, 3.19, 16.72], [-4.08, 4.44, 16.77], [-0.85, 4.4, 16.83], [-2.97, 5.7, 17.37], [1.25, 11.17, 17.7], [1.34, 8.14, 18.25], [4.37, 8.05, 18.8], [-1.1, 3.83, 19.13], [-2.4, 5.95, 19.67], [-2.36, 2.72, 19.73], [-3.61, 3.93, 19.78], [-0.21, 6.27, 19.81], [1.04, 7.48, 19.87], [1.0, 11.04, 19.93], [-4.52, 6.37, 20.53], [0.97, 8.89, 20.91], [-1.91, 2.17, 21.36], [-2.17, 5.94, 21.8], [0.48, 11.3, 22.27], [-4.29, 5.87, 22.71], [-0.7, 5.75, 22.65], [0.48, 6.92, 23.24], [2.9, 10.52, 23.06], [4.1, 9.29, 22.87], [0.84, 9.21, 23.19], [3.1, 7.99, 23.48], [-1.19, 2.78, 23.87], [-1.7, 5.52, 24.16], [-0.03, 4.77, 26.02], [-1.35, 4.07, 25.14], [3.19, 8.19, 25.84], [2.83, 5.92, 25.33], [-2.73, 3.49, 25.99], [-1.6, 2.33, 38.14], [3.85, 6.4, 38.14], [5.89, 7.09, 36.31], [3.17, 8.45, 36.19], [-1.59, 2.33, 34.2], [3.85, 6.41, 34.2], [5.87, 7.08, 32.21], [3.16, 8.41, 32.17], [-1.63, 2.39, 30.21], [3.86, 6.23, 30.12], [5.95, 7.16, 28.14], [3.11, 8.32, 28.61], [-2.96, 6.41, 38.14], [2.49, 10.48, 38.14], [-2.27, 4.37, 36.31], [-4.99, 5.73, 36.19], [-2.95, 6.41, 34.2], [2.49, 10.49, 34.2], [-2.28, 4.37, 32.25], [-5.01, 5.72, 32.17], [-2.9, 6.52, 30.26], [2.46, 10.42, 30.21], [-2.38, 4.6, 28.11], [-5.04, 5.72, 28.67], [1.12, 7.77, 38.14], [-0.23, 5.05, 38.14], [1.81, 5.73, 36.31], [-0.91, 7.09, 36.19], [1.13, 7.77, 34.2], [-0.23, 5.05, 34.2], [1.82, 5.71, 32.19], [-0.9, 7.09, 32.22], [1.07, 7.71, 30.2], [-0.24, 5.1, 30.18], [1.74, 5.42, 27.81], [-0.76, 7.19, 28.41], [-0.24, 11.85, 38.14], [-1.59, 9.12, 38.14], [0.45, 9.81, 36.31], [-2.27, 11.17, 36.19], [-0.23, 11.85, 34.2], [-1.59, 9.13, 34.2], [0.43, 9.78, 32.21], [-2.27, 11.16, 32.23], [-0.35, 11.74, 30.16], [-1.61, 9.19, 30.1], [0.55, 9.78, 27.87], [-2.21, 11.1, 28.11], [2.48, 3.69, 38.14], [-5.67, 7.76, 38.14], [-3.63, 8.45, 36.31], [0.45, 3.01, 36.19], [2.49, 3.69, 34.2], [-5.67, 7.77, 34.2], [-3.61, 8.49, 32.25], [0.44, 3.03, 32.19], [2.61, 3.68, 30.1], [-5.6, 7.83, 30.28], [-3.6, 8.32, 27.94], [0.46, 2.97, 28.56]], "relaxed_positions_A": [[-3.28, 8.4, 7.1], [-1.87, 11.13, 6.66], [4.16, 6.21, 7.36], [-2.84, 10.02, 7.63], [2.84, 4.62, 8.15], [-1.92, 9.47, 9.11], [4.72, 6.17, 9.44], [0.41, 4.55, 10.13], [2.5, 5.67, 10.33], [-0.66, 12.69, 10.44], [-6.23, 7.13, 10.22], [2.88, 3.58, 10.82], [-2.7, 9.15, 10.66], [0.83, 2.49, 10.71], [-3.84, 7.85, 11.11], [-1.23, 9.06, 11.59], [5.39, 5.6, 12.02], [2.38, 5.55, 12.61], [1.1, 2.97, 12.94], [-4.4, 7.64, 13.48], [2.36, 4.08, 13.54], [-3.19, 9.67, 13.59], [0.21, 0.53, 13.62], [5.76, 6.12, 13.68], [-1.0, 9.35, 13.74], [-2.3, 7.23, 14.27], [-0.97, 11.45, 14.6], [2.06, 4.74, 15.16], [-4.65, 7.77, 15.71], [-0.43, 9.1, 16.04], [-2.55, 7.8, 16.57], [0.68, 1.04, 16.63], [6.27, 6.59, 16.69], [-2.87, 9.99, 16.72], [2.72, 4.44, 16.77], [-0.85, 11.2, 16.83], [3.83, 5.7, 17.37], [1.25, 4.37, 17.7], [1.34, 1.34, 18.25], [-2.43, 8.05, 18.8], [-1.1, 10.63, 19.13], [4.4, 5.95, 19.67], [-2.36, 9.52, 19.73], [3.19, 3.93, 19.78], [-0.21, 13.07, 19.81], [-5.76, 7.48, 19.87], [1.0, 4.24, 19.93], [2.29, 6.36, 20.48], [0.98, 2.12, 20.82], [-2.02, 8.95, 21.35], [4.63, 5.85, 21.93], [0.54, 4.44, 22.18], [2.59, 5.8, 22.97], [-0.73, 12.42, 22.89], [-6.35, 6.91, 23.06], [2.91, 3.61, 23.11], [-2.72, 9.12, 22.97], [0.95, 2.27, 23.02], [-3.9, 7.85, 23.3], [-1.32, 8.88, 23.95], [-1.29, 11.66, 24.36], [5.16, 7.09, 25.91], [4.56, 5.35, 25.85], [-0.84, 7.23, 25.47], [-2.77, 6.95, 26.4], [1.02, 8.77, 25.51], [3.52, 8.4, 7.1], [-1.87, 4.33, 6.66], [-2.64, 6.21, 7.36], [-2.84, 3.22, 7.63], [-3.96, 4.62, 8.15], [-1.92, 2.67, 9.11], [-2.08, 6.17, 9.44], [0.41, 11.35, 10.13], [-4.3, 5.67, 10.33], [-0.66, 5.89, 10.44], [0.57, 7.13, 10.22], [2.88, 10.38, 10.82], [4.1, 9.15, 10.66], [0.83, 9.29, 10.71], [2.96, 7.85, 11.11], [-1.23, 2.26, 11.59], [-1.41, 5.6, 12.02], [-4.41, 5.55, 12.61], [1.1, 9.77, 12.94], [2.4, 7.64, 13.48], [2.36, 10.88, 13.54], [3.61, 9.67, 13.59], [0.21, 7.33, 13.62], [-1.04, 6.12, 13.68], [-1.0, 2.55, 13.74], [4.5, 7.23, 14.27], [-0.97, 4.65, 14.6], [-4.74, 4.74, 15.16], [2.15, 7.77, 15.71], [-0.43, 2.3, 16.04], [4.24, 7.8, 16.57], [0.68, 7.84, 16.63], [-0.53, 6.59, 16.69], [-2.87, 3.19, 16.72], [-4.08, 4.44, 16.77], [-0.85, 4.4, 16.83], [-2.97, 5.7, 17.37], [1.25, 11.17, 17.7], [1.34, 8.14, 18.25], [4.37, 8.05, 18.8], [-1.1, 3.83, 19.13], [-2.4, 5.95, 19.67], [-2.36, 2.72, 19.73], [-3.61, 3.93, 19.78], [-0.21, 6.27, 19.81], [1.04, 7.48, 19.87], [1.0, 11.04, 19.93], [-4.51, 6.36, 20.48], [0.98, 8.91, 20.86], [-2.02, 2.09, 21.31], [-2.14, 5.76, 21.87], [0.45, 11.26, 22.21], [-4.31, 5.83, 22.71], [-0.65, 5.6, 22.75], [0.48, 6.91, 23.13], [2.88, 10.51, 23.09], [4.09, 9.29, 22.86], [0.83, 9.16, 23.2], [3.02, 8.0, 23.41], [-1.2, 2.55, 23.74], [-1.23, 5.23, 24.37], [-0.29, 5.62, 26.86], [-0.69, 3.62, 25.33], [3.26, 8.26, 25.74], [2.87, 5.91, 25.25], [-2.35, 3.35, 26.0], [-1.6, 2.41, 38.04], [3.85, 6.48, 38.04], [5.89, 7.17, 36.21], [3.16, 8.53, 36.08], [-1.6, 2.41, 34.1], [3.84, 6.49, 34.1], [5.87, 7.17, 32.09], [3.19, 8.51, 32.09], [-1.56, 2.52, 30.05], [3.87, 6.27, 30.05], [5.97, 7.21, 28.06], [3.14, 8.39, 28.56], [-2.96, 6.49, 38.04], [2.49, 10.56, 38.04], [-2.27, 4.45, 36.21], [-5.0, 5.81, 36.08], [-2.96, 6.49, 34.1], [2.48, 10.57, 34.1], [-2.29, 4.46, 32.13], [-5.02, 5.83, 32.01], [-2.88, 6.63, 30.14], [2.5, 10.48, 30.1], [-2.43, 4.86, 27.79], [-5.08, 5.83, 28.78], [1.12, 7.85, 38.04], [-0.23, 5.12, 38.04], [1.81, 5.81, 36.21], [-0.92, 7.17, 36.08], [1.12, 7.85, 34.1], [-0.24, 5.13, 34.1], [1.81, 5.78, 32.12], [-0.9, 7.17, 32.13], [1.14, 7.81, 30.19], [-0.23, 5.1, 30.12], [1.8, 5.63, 27.79], [-0.77, 7.33, 28.45], [-0.24, 11.93, 38.04], [-1.59, 9.2, 38.04], [0.45, 9.89, 36.21], [-2.28, 11.25, 36.08], [-0.24, 11.93, 34.1], [-1.6, 9.21, 34.1], [0.44, 9.88, 32.11], [-2.28, 11.23, 32.16], [-0.41, 11.78, 30.09], [-1.66, 9.28, 30.0], [0.54, 9.82, 27.74], [-2.19, 11.15, 28.03], [2.48, 3.77, 38.04], [-5.67, 7.84, 38.04], [-3.63, 8.53, 36.21], [0.44, 3.09, 36.08], [2.48, 3.77, 34.1], [-5.67, 7.85, 34.1], [-3.62, 8.56, 32.14], [0.43, 3.1, 32.16], [2.53, 3.76, 29.99], [-5.66, 8.07, 30.13], [-3.65, 8.43, 27.77], [0.44, 3.09, 28.21]], "largest_force_eV_per_A": 0.061}, "notes_on_the_results": {"warnings": ["Y₂Ge₂O₇'s bare levels, and so the dipole, are those of its partly filled plane, and may be far from a real surface's. So may the line-up, where the crystals hardly bond.", "The joined cell has rearranged, moving an atom of O in Y₂Ge₂O₇ by 3.7 Å, and another search could end elsewhere.", "The crystals have begun to react or mix, and the values include that. These atoms have lost at least half of their shortest bonds to their own crystal, and are bonded to the other: 3 O of Y₂Ge₂O₇ (from Ge to La).", "Alone, the slab of Y₂Ge₂O₇ has rearranged, moving an atom of O by 2.5 Å. Its bare levels are that slab's, and the work is measured against it.", "The method joins the film to the table's slab again only where under 0.5 J/m² of work is left, so this joined cell is the search's own, and may not be the lowest. A lower one would have a higher work, and could have another line-up and dipole.", "The comparison with measurements had each search's own bare slabs and joined cell, so it doesn't test a work that is found this way."], "why_null": "Values of electron_barrier_eV, hole_barrier_eV, work_of_separation_J_per_m2, interface_dipole_eV and other_endings that aren't known to be sound are left out."}, "run_times": ["structure search with the learned potential PET-MAD and D3 (192 atoms): 610 s on 16 vCPUs (AMD EPYC).", "r²SCAN+rVV10 potentials and edges of a bulk crystal in our DFT code (44 atoms): 14 s on 16 vCPUs (AMD EPYC).", "HSE06 band edges of a bulk crystal in our DFT code (44 atoms): 17 s on 60 vCPUs (AMD EPYC).", "r²SCAN+rVV10 relaxation of a slab in our DFT code, 5 runs (60 to 192 atoms): 82 to 1,606 s each on 16 vCPUs (Intel Xeon).", "r²SCAN+rVV10 single point of a slab in our DFT code, 2 runs (192 atoms): 252 to 261 s each on 60 vCPUs (AMD EPYC).", "r²SCAN+rVV10 single point of a slab in our DFT code, 3 runs (60 to 132 atoms): 35 to 202 s each on 16 vCPUs (AMD EPYC, Intel Xeon).", "r²SCAN+rVV10 single point of the table's slab in our DFT code (132 atoms): 263 s on 16 vCPUs (Intel Xeon).", "HSE06 band edges of Y₂Ge₂O₇, at listed points and over the zone, in our DFT code (44 atoms): 32 s on 16 vCPUs (AMD EPYC)."]}